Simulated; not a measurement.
{"formula": "BaYInO4", "space_group": "P2_1/c", "property": "elastic stiffness", "method": {"name": "r²SCAN, from the stresses under strains of about 1% with the atoms relaxed, at 0 K", "program": "dft", "known_error": "In our tests of r²SCAN on semiconductors and insulators without moments, the bulk modulus was typically 6% from the measured one (167 crystals), and the shear modulus 4%, mostly too high (57)."}, "notes": ["The constants are the independent ones, in Voigt's notation, with x along a and y in the plane of a and b.", "The first three moduli are a polycrystal's, as Hill's means of Reuss's and Voigt's bounds, and they give the sound speeds and the Debye temperature. The hydrostatic bulk modulus is a single crystal's, in the limit of zero pressure. The minimum conductivity is Cahill's estimate of what vibrations alone would carry in the same solid fully disordered, at high temperature, and isn't the crystal's.", "An elastically stable crystal can still have unstable vibrations.", "The remaining notes are on the crystal's structure and ground state.", "The gap in r²SCAN is typically 20 to 30% too narrow, by our tests."], "values": {"bulk_modulus_GPa": 126, "shear_modulus_GPa": 53.9, "young_modulus_GPa": 142, "poisson_ratio": 0.31, "elastically_stable": true, "elastic_constants_GPa": {"C11": 202, "C12": 83.9, "C13": 99.2, "C22": 224, "C23": 77.1, "C33": 187, "C44": 49.1, "C55": 68.3, "C66": 42.8, "C15": -15.6, "C25": -8.2, "C35": 8.5, "C46": -3.7}, "density_g_per_cm3": 6.26, "hydrostatic_bulk_modulus_GPa": 125, "bulk_modulus_bounds_GPa": [125, 126], "shear_modulus_bounds_GPa": [52.3, 55.6], "universal_anisotropy_index": 0.32, "bulk_over_shear_modulus": 2.33, "young_moduli_along_x_y_z_GPa": [136, 180, 127], "linear_compressibilities_along_x_y_z_per_TPa": [2.47, 2.53, 2.97], "longitudinal_sound_speed_km_per_s": 5.62, "transverse_sound_speed_km_per_s": 2.94, "mean_sound_speed_km_per_s": 3.28, "debye_temperature_K": 393, "minimum_lattice_thermal_conductivity_W_per_m_K": 1.0}, "structure": {"cell": {"a": 8.974, "b": 5.966, "c": 8.287, "beta": 104.37}, "sites": [["Ba", "4e", 0.1497, 0.2481, 0.0376], ["Y", "4e", 0.4596, 0.744, 0.5991], ["In", "4e", 0.1747, 0.7389, 0.2951], ["O", "4e", 0.0168, 0.0113, 0.2316], ["O", "4e", 0.1991, 0.6876, 0.0521], ["O", "4e", 0.3438, 0.0274, 0.8952], ["O", "4e", 0.4109, 0.567, 0.8298]], "relaxed_in": "r²SCAN", "starting_structure": "a guess, made by putting other elements into another crystal's structure, and relaxing or resizing it with learned potentials"}, "ground_state": {"method": "r²SCAN", "program": "dft", "energy_above_hull_meV_per_atom": 0, "magnetic_order": "none"}, "run_times": {"this_property": ["r²SCAN relaxation in a fixed cell for the elastic constants, 9 runs (28 atoms, 48 k-points): from 17 s (3 steps) to 79 s (5 steps) on 16 vCPUs (Intel Xeon), summing to 6.8 min."]}}